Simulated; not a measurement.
{"material": "amorphous Si₅₃Y₃₇Sc₁₀ oxynitride with 15% N", "family": "silicate, aluminate and oxynitride glasses", "design": {"Al": 0, "Mg": 0, "Sr": 0, "La": 0, "Y": 37, "Sc": 10, "Ta": 0, "Ti": 0, "nitrogen": 15}, "nominal_atomic_percent": {"Si": 20.06, "Y": 14.01, "Sc": 3.79, "O": 52.83, "N": 9.32}, "method": "One small cell of this glass, which a learned potential quenched from the melt. r²SCAN in the DFT code relaxed the atoms without spin, in a cell whose volume the potential had set, and HSE06 was run on the result. A gap lies between a cell's highest filled and lowest empty levels at Γ, so tail and defect states count. The formation energy is from the elements' crystals and O₂ and N₂ molecules, with no correction. The quench is many orders of magnitude faster than any real melt's, and the glass has no hydrogen or pores, so a deposited film may be denser or lighter. This composition may crystallise, unmix or lose nitrogen when it is really melted.", "check_against_measurements": "None of these values has been checked against measurements.", "atoms_in_the_cell": {"N": 8, "O": 41, "Sc": 3, "Si": 16, "Y": 11}, "shows_crystalline_order": false, "formation_energy_ev_per_atom": -3.024, "r2scan_gap_ev": 3.957, "hse06_gap_ev": 4.883, "relaxation": {"converged": true, "steps": 11, "energy_change_ev": -0.13, "largest_force_left_ev_per_angstrom": 0.023}, "structure_from_the_learned_potential": {"cubic_cell_side_angstrom": 10.132, "positions_angstrom": {"N": [[3.439, 9.745, 2.942], [4.138, 10.11, 0.122], [0.063, 5.035, 10.016], [9.996, 5.826, 2.491], [0.07, 3.089, 1.975], [5.659, 7.334, 4.693], [8.156, 4.048, 8.332], [1.349, 9.729, 0.919]], "O": [[7.11, 6.466, 2.695], [1.117, 6.416, 4.911], [2.251, 9.767, 5.819], [7.658, 2.2, 3.512], [0.11, 3.219, 4.577], [0.932, 0.833, 3.329], [1.337, 8.252, 3.228], [2.023, 7.752, 7.383], [5.318, 1.766, 4.833], [4.706, 4.328, 0.994], [4.795, 9.161, 6.256], [5.603, 1.164, 2.117], [8.855, 8.809, 1.652], [5.785, 8.74, 1.681], [9.986, 9.204, 6.996], [7.469, 0.117, 5.149], [9.994, 7.897, 9.672], [4.433, 1.497, 8.016], [3.626, 6.758, 0.177], [5.061, 6.886, 7.43], [8.037, 5.075, 5.762], [4.245, 6.231, 2.745], [9.041, 0.378, 9.775], [2.203, 5.035, 1.414], [3.315, 4.864, 8.17], [5.919, 4.505, 3.83], [6.311, 9.829, 8.761], [7.655, 4.0, 1.259], [0.729, 3.155, 8.003], [7.426, 2.462, 6.241], [2.485, 2.021, 0.005], [2.478, 3.048, 3.557], [7.33, 8.111, 6.858], [3.627, 5.543, 5.68], [5.764, 4.392, 7.206], [1.959, 0.077, 8.444], [6.285, 2.089, 9.814], [0.298, 5.527, 7.482], [6.7, 6.303, 9.843], [2.814, 2.581, 6.349], [9.097, 7.655, 4.302]], "Sc": [[2.715, 2.831, 8.334], [3.897, 0.915, 6.077], [6.493, 4.256, 9.822]], "Si": [[0.938, 2.498, 3.322], [0.595, 4.613, 1.446], [1.786, 9.749, 2.614], [5.738, 6.094, 3.541], [1.488, 9.27, 7.17], [4.688, 9.967, 1.826], [7.38, 4.038, 6.843], [5.815, 7.898, 6.275], [6.95, 1.632, 4.865], [9.847, 9.296, 0.406], [5.306, 0.908, 9.247], [2.44, 0.426, 9.998], [9.824, 4.309, 8.511], [0.307, 7.007, 3.61], [3.728, 5.583, 1.309], [4.429, 5.376, 7.067]], "Y": [[1.671, 6.502, 9.125], [5.384, 7.949, 9.67], [1.641, 4.282, 5.737], [8.052, 1.896, 1.236], [8.543, 6.537, 0.802], [4.591, 2.929, 2.986], [3.179, 7.847, 4.868], [8.353, 4.343, 3.538], [8.087, 0.067, 7.471], [9.261, 7.017, 6.399], [7.341, 8.673, 3.391]]}}, "structure_relaxed_by_dft": {"cubic_cell_side_angstrom": 10.132, "positions_angstrom": {"N": [[3.45, 9.713, 2.919], [4.139, 0.002, 0.122], [0.03, 5.024, 10.029], [10.004, 5.81, 2.499], [0.079, 3.056, 1.971], [5.673, 7.331, 4.693], [8.14, 4.021, 8.339], [1.335, 9.752, 0.914]], "O": [[7.105, 6.47, 2.693], [1.073, 6.442, 4.941], [2.256, 9.736, 5.84], [7.651, 2.204, 3.519], [0.174, 3.215, 4.572], [0.943, 0.813, 3.333], [1.339, 8.233, 3.206], [2.046, 7.766, 7.48], [5.318, 1.754, 4.833], [4.708, 4.336, 1.021], [4.792, 9.161, 6.259], [5.692, 1.05, 2.148], [8.82, 8.935, 1.654], [5.767, 8.664, 1.64], [9.997, 9.193, 7.016], [7.448, 0.106, 5.143], [9.97, 7.891, 9.73], [4.44, 1.527, 8.019], [3.651, 6.778, 0.207], [5.085, 6.871, 7.419], [8.073, 5.04, 5.757], [4.23, 6.225, 2.775], [9.054, 0.385, 9.711], [2.19, 5.066, 1.349], [3.351, 4.86, 8.18], [5.938, 4.497, 3.828], [6.316, 9.859, 8.748], [7.641, 4.012, 1.252], [0.748, 3.246, 7.939], [7.44, 2.437, 6.239], [2.465, 2.041, 10.129], [2.529, 2.981, 3.451], [7.328, 8.13, 6.879], [3.588, 5.564, 5.693], [5.764, 4.377, 7.135], [1.944, 0.127, 8.437], [6.264, 2.098, 9.849], [0.244, 5.597, 7.528], [6.699, 6.285, 9.832], [2.801, 2.573, 6.353], [9.078, 7.658, 4.267]], "Sc": [[2.72, 2.847, 8.342], [3.88, 0.947, 6.091], [6.459, 4.251, 9.855]], "Si": [[0.971, 2.476, 3.315], [0.586, 4.591, 1.448], [1.793, 9.739, 2.603], [5.739, 6.08, 3.538], [1.501, 9.261, 7.2], [4.705, 9.914, 1.805], [7.381, 4.02, 6.838], [5.815, 7.908, 6.275], [6.944, 1.617, 4.863], [9.833, 9.324, 0.398], [5.304, 0.918, 9.247], [2.435, 0.446, 9.997], [9.798, 4.339, 8.511], [0.299, 7.007, 3.608], [3.73, 5.591, 1.325], [4.436, 5.37, 7.048]], "Y": [[1.661, 6.509, 9.202], [5.388, 7.934, 9.622], [1.577, 4.294, 5.837], [8.059, 1.879, 1.232], [8.523, 6.533, 0.815], [4.636, 2.881, 2.957], [3.194, 7.837, 4.838], [8.369, 4.33, 3.535], [8.114, 0.114, 7.474], [9.247, 7.05, 6.375], [7.319, 8.681, 3.365]]}}, "run_times": ["a learned potential's quench at 7 K/ps in LAMMPS, 4 melts to a run, 4 runs (399 atoms): 4,405 to 4,557 s each on 4 vCPUs (AMD EPYC).", "a learned potential's quench of 6 small cells in LAMMPS (82 atoms): 263 s on 4 vCPUs (AMD EPYC).", "r²SCAN relaxation, 6 runs (79 to 82 atoms): 27 to 159 s each on 16 vCPUs (AMD EPYC).", "r²SCAN single point, 6 runs (79 to 82 atoms): 6 to 16 s each on 16 vCPUs (AMD EPYC, Intel Xeon).", "HSE06 single point, 6 runs (79 to 82 atoms): 13 to 26 s each on 16 vCPUs (AMD EPYC)."]}